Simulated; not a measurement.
{"title": "Pb (adatom) + Sb (top layer) → Pb (top layer) + Sb (adatom), on Si(001)-2×1, with its top layer of Sb", "sort": "incorporation of an adatom", "process": "epitaxy on Si from the vapour, or its doping, pretreatment or contamination", "equation": "Pb (adatom) + Sb (top layer) → Pb (top layer) + Sb (adatom)", "surface": "Si(001)-2×1, with its top layer of Sb: rows of dimers, eight to a cell. It is clean.", "series": [{"series": "incorporation of an adatom, as the dopant changes (crystal: Si; face: (001)-2×1; cover: none; top layers: with its top layer of Sb)", "what_changes": "the dopant", "here": "Pb"}, {"series": "incorporation of an adatom, as the top layers change (dopant: Pb; crystal: Si; face: (001)-2×1; cover: none)", "what_changes": "the top layers", "here": "with its top layer of Sb"}], "method": {"slab": "The slab has 7 atomic layers, and was built at the bulk's r²SCAN+rVV10 lattice constants. Its lowest two layers are held, as is the underside's ending of H. The top's reconstruction and cover were chosen, and weren't tested against others. For this record DFT relaxed all but the 64 held atoms of the slab's 145 (PbSi₉₆Sb₁₆H₃₂), in a periodic cell of 15.37 by 15.37 Å at 90° (2.36 nm²) that is 25 Å high.", "dft": "Plane-wave PAW DFT in our DFT code, with a cutoff of 510 eV (around which the plane waves fade out), the single k-point (0.25, 0.25), Gaussian smearing of 0.02 eV and a dipole correction. Structures were converged on r²SCAN+rVV10's own forces, to 0.03 eV/Å unless a doubt says otherwise, by our optimiser, in which a learned potential only chooses the next point. Each energy is then a single point with a search for lower electronic states, magnetic ones included. The values in HSE06-D3(BJ), rev-vdW-DF2 and RPBE are such single points on r²SCAN+rVV10's structures, and not those methods' own minima or saddles. RPBE has no dispersion term, so can put a state that dispersion binds, as it does a large adsorbed molecule, far too high.", "search": "Where a state's sites or forms were searched, that was done with the potential PET-MAD (PET-MAD-S 1.6, learned from r²SCAN without spin), with D3(BJ) added. DFT relaxed the lowest few, and its lowest is given, passing over any that were seen to have split or swapped atoms. A lower form may exist. Further starts, with the atom inside an opened dimer, were built by rule."}, "known_errors": ["This sort of energy hasn't been checked against measurements.", "On our structures, mostly of non-metals, VASP's single points repeated 133 of r²SCAN+rVV10's barriers to 0.008 eV on average (1% of their mean size), and 159 reaction energies to 0.012 eV (1%). A finer k-mesh moved such values by under 0.01 eV on average (under 1%), and by 0.17 eV at most.", "Energies are electronic ones, extrapolated to no smearing, with no zero-point, thermal or entropy terms and no spin–orbit coupling. They hold for this slab and coverage, and the slab's size wasn't varied for this case."], "doubts": ["Some of these results are doubtful; see the notes after them."], "values": [{"quantity": "incorporation energy", "definition": "The change in energy as an adatom of Pb and one Sb atom of the top layer swap roles, which is negative where that is favoured. Each adatom is in the lowest place that was found near the site, other than those in which it enters the lattice, which can be lower, and apart from any that only this narrow cell allows. No path between the two was calculated.", "eV": {"r²SCAN+rVV10": 0.91, "HSE06-D3(BJ)": 1.09, "rev-vdW-DF2": 0.75, "RPBE": 0.78}, "agreement": "The slab's 3 methods with dispersion agree on the sign, and span 0.34 eV, or 37% of r²SCAN+rVV10's value. RPBE, without dispersion, has the same sign as r²SCAN+rVV10."}], "states": {"about": "All of these are r²SCAN+rVV10's, unless a key names another method. An atom's number is its place in the cell, and a bonded neighbour is any atom within about 1.3 times the sum of the covalent radii, which at a saddle can be a mere contact. Bader's charges are left out where their basins were doubtful, and on a slab with covalent bonds between like atoms, where their signs can mislead. Löwdin's are on another scale, and are too positive by the electrons that their orbitals miss, as their mean shows. A slab's gap and edges are those of the whole thin slab at its k-points, surface states and underside included, so they aren't the material's own. Those points omit Γ, so they can overstate even the slab's gap, and serve only to compare states. The dipole is the whole cell's, and is positive where its positive end is on top.", "each": [{"state": "Pb as an adatom", "formula": "PbSi₉₆Sb₁₆H₃₂", "forms_relaxed_by_dft": 7, "bonded_neighbours_Å": {"Pb145": "Sb16 2.97, Sb15 2.98, Sb12 3.50, Sb11 3.52", "Sb11": "Si23 2.59, Si27 2.59, Sb12 2.96, Pb145 3.52"}, "loewdin_charges_e": {"Pb145": 0.24, "Sb11": 0.07, "mean of all atoms": 0.04}, "gap_eV": {"r²SCAN+rVV10": 0.99, "HSE06-D3(BJ)": 1.3}, "band_edges_from_the_vacuum_eV": {"r²SCAN+rVV10": {"highest_filled": -4.99, "lowest_empty": -4.0}, "HSE06-D3(BJ)": {"highest_filled": -5.14, "lowest_empty": -3.84}}, "dipole_e_Å": 0.09, "positions_Å": "Sb11 8.12 7.69 15.42; Sb12 11.08 7.70 15.42; Sb15 7.23 11.54 15.42; Sb16 12.00 11.55 15.41; Si23 7.79 5.75 13.73; Si27 7.70 9.64 13.76; Pb145 9.62 10.53 16.87"}, {"state": "Pb in the top layer, and the Sb atom that it displaced as an adatom nearby", "formula": "PbSi₉₆Sb₁₆H₃₂", "forms_relaxed_by_dft": 9, "bonded_neighbours_Å": {"Sb145": "Sb7 2.84, Sb8 2.86, Pb11 3.14", "Pb11": "Si27 2.87, Si23 2.88, Sb12 3.10, Sb145 3.14"}, "loewdin_charges_e": {"Sb145": 0.14, "Pb11": 0.0, "mean of all atoms": 0.04}, "gap_eV": {"r²SCAN+rVV10": 0.72, "HSE06-D3(BJ)": 0.98}, "band_edges_from_the_vacuum_eV": {"r²SCAN+rVV10": {"highest_filled": -5.29, "lowest_empty": -4.57}, "HSE06-D3(BJ)": {"highest_filled": -5.43, "lowest_empty": -4.44}}, "dipole_e_Å": -0.07, "positions_Å": "Sb7 7.14 3.81 15.32; Sb8 11.82 3.90 15.41; Pb11 8.33 7.65 15.88; Sb12 11.40 7.71 15.46; Si23 7.68 5.79 13.78; Si27 7.83 9.50 13.74; Sb145 9.43 4.81 16.68"}]}, "notes_on_the_results": {"doubts": ["As DFT relaxed the state “Pb in the top layer, and the Sb atom that it displaced as an adatom nearby”, Pb11–Sb145 formed.", "The slab is bonded otherwise in the state “Pb in the top layer, and the Sb atom that it displaced as an adatom nearby” than in “Pb as an adatom” (Sb15–Sb16 formed, and Sb7–Sb8 parted), so the energy between them includes that rebuilding."]}, "run_times": ["relaxations with the learned potential PET-MAD and D3(BJ), 2 runs (145 atoms): 302 to 790 s each on 8 vCPUs (AMD EPYC, Intel Xeon).", "r²SCAN+rVV10 relaxation in our DFT code, with the learned potential PET-MAD choosing the steps, 17 runs (145 atoms): 136 to 899 s each on 16 vCPUs (AMD EPYC, Intel Xeon).", "r²SCAN+rVV10 single point in our DFT code, with a search for lower electronic states, 17 runs (145 atoms): 105 to 2,557 s each on 16 vCPUs (AMD EPYC, AMD EPYC 9755, Intel Xeon, Intel Xeon 6975P-C).", "rev-vdW-DF2 single point in our DFT code, with a search for lower electronic states, 2 runs (145 atoms): 69 to 129 s each on 16 vCPUs (AMD EPYC, Intel Xeon 6975P-C).", "RPBE single point in our DFT code, with a search for lower electronic states, 2 runs (145 atoms): 104 to 287 s each on 16 vCPUs (AMD EPYC 9755, Intel Xeon Platinum 8488C).", "HSE06-D3(BJ) single point in our DFT code, with a search for lower electronic states (145 atoms): 28 s on one H100.", "HSE06-D3(BJ) single point in our DFT code, with a search for lower electronic states (145 atoms): 1,279 s on 16 vCPUs (AMD EPYC)."]}